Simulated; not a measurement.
{"formula": "La2Ni7Ga12", "space_group": "P-6", "property": "orbital make-up of the electronic states", "method": {"name": "r²SCAN, with Löwdin's projections of the states", "program": "our DFT code", "known_error": "In our tests on 61 crystals, our DFT code and VASP agreed within 0.05 eV on a centre and 1 point on a share nine times in ten, but another choice of orbitals often changes a share by 10 to 60% of itself, and typically moves a centre by 0.1 eV, or by 0.3 for an early metal's d and 0.7 for a metal's p."}, "notes": ["Our DFT code projects the states on free atoms' orbitals, made orthogonal by Löwdin's method, and our own script averages over energy, so counts and shares are approximate.", "A shell's centre is the mean energy of the middle 80% of its filled states, over all its element's atoms, and its marks are the means around their 10% and 90% points. Its count includes its share of the bonds, so a formally empty shell has one too.", "Energies are from the Fermi level, and states are counted down to −12 eV, or −17 for La 5d, Ga 4s and Ga 4p. A shell may have gaps between its marks, so its centre is a mean and needn't be a level. Weight in a distant band can pull a mark far out, and the centre too.", "Densities of states are of both spins, and are converged to about 5%, except beside narrow peaks and in dips. Those at the Fermi level are averaged over about 0.1 eV, so beside a steep edge they take in its tail.", "The rest of the states lies in shells that aren't named, such as most elements' outer s, or in no orbital, as between the atoms. Most metals' empty p shells aren't projected on, so their neighbours' counts and shares take in part of that weight.", "The d shell of La is wide enough to take in part of the neighbours' states, so its weight in the filled states and at the Fermi level can be too high.", "The f shell of La is empty in the free atom, so its count is mixed in from other states, and its weight in the filled states and at the Fermi level depends much on the projection."], "structure": {"cell": {"a": 9.555, "c": 4.06}, "sites": [["La", "1a", 0, 0, 0], ["La", "1d", "1/3", "2/3", 0.5], ["Ni", "1e", "2/3", "1/3", 0], ["Ni", "3j", 0.0116, 0.4519, 0], ["Ni", "3k", 0.2518, 0.2466, 0.5], ["Ga", "3j", 0.1493, 0.7591, 0], ["Ga", "3j", 0.3789, 0.2107, 0], ["Ga", "3k", 0.0159, 0.2764, 0.5], ["Ga", "3k", 0.5468, 0.4192, 0.5]], "relaxed_in": "r²SCAN", "starting_structure": "a guess, made by putting other elements into a known structure and scaling its cell"}, "values": {"filled_shells": {"La 5d": {"electrons_per_atom": 2.3, "centre_eV": -2.82, "lower_mark_eV": -7.3, "upper_mark_eV": -0.5}, "La 4f": {"electrons_per_atom": 0.2, "centre_eV": -1.78, "lower_mark_eV": -4.7, "upper_mark_eV": -0.3}, "Ni 3d": {"electrons_per_atom": 8.9, "centre_eV": -2.08, "lower_mark_eV": -3.4, "upper_mark_eV": -1.1}, "Ga 4s": {"electrons_per_atom": 1.1, "centre_eV": -6.82, "lower_mark_eV": -10.2, "upper_mark_eV": -2.6}, "Ga 4p": {"electrons_per_atom": 2.2, "centre_eV": -3.88, "lower_mark_eV": -8.8, "upper_mark_eV": -0.8}}, "states_at_the_fermi_level_per_eV_per_atom": 0.27, "mean_states_per_eV_per_atom_in_ranges_from_the_fermi_level": {"−1.5 to 0 eV": 0.58, "−0.3 to 0 eV": 0.35, "0 to 0.3 eV": 0.27, "0 to 1.5 eV": 0.33}, "shares_at_the_fermi_level_percent": {"Ni 3d": 38, "Ga 4p": 35, "La 5d": 15, "Ga 4s": 6, "La 4f": 2, "the rest": 5}, "states_at_the_fermi_level_per_eV_per_atom_of_its_element": {"La 5d": 0.41, "La 4f": 0.042, "Ni 3d": 0.31, "Ga 4s": 0.026, "Ga 4p": 0.17}}, "ground_state": {"method": "r²SCAN", "program": "our DFT code", "energy_above_hull_meV_per_atom": 57, "magnetic_order": "none"}, "notes_on_the_results": {"notes": ["Within 1.5 eV of the Fermi level the density of states, per eV and atom and averaged over about 0.1 eV, is highest (1.31) at the lower end of that range. Within 1.5 eV of the Fermi level it is lowest (0.27) at +0.05 eV."]}, "run_times": {"this_property": ["Our DFT code, r²SCAN single point with density of states (21 atoms, 225 k-points, 1,024-point k-mesh for the density of states): 2.5 min on 16 vCPUs (Intel Xeon)."]}}